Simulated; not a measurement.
{"formula": "FrOs2O6", "space_group": "Fd-3m", "property": "a calculation that gave no result", "of": {"calculation": "the phonons' Boltzmann equation", "settings": {"functional": "r2SCAN", "temperature": 300, "grain": 100}}, "method": {"name": "the phonons' Boltzmann equation, for the crystal as relaxed in r²SCAN", "program": "dft"}, "notes": ["The remaining notes are on the crystal's structure and ground state.", "Rough estimates, from structures that learned potentials relaxed, put some other structures of this formula higher, and DFT didn't calculate them.", "Nearly all the compounds of Fr from which the hull is built are copies of like elements' compounds, so a missing competing phase is likelier than usual.", "Without a U, r²SCAN can turn an insulating oxide or halide with moments into a metal.", "The magnetic orders were compared without spin–orbit coupling, which is strong on Os, and can change which is lowest.", "r²SCAN can give a metal moments that are too large, or that the real one lacks, and can choose the wrong order."], "caution": "The crystal's structure or ground state is in some doubt; see the notes after the results.", "structure": {"origin_choice": 2, "cell": {"a": 10.179}, "sites": [["Fr", "8a", 0.125, 0.125, 0.125], ["Os", "16d", 0.5, 0.5, 0.5], ["O", "48f", 0.4363, 0.125, 0.125]], "relaxed_in": "r²SCAN", "starting_structure": "a guess, made by putting other elements into another crystal's structure, with its cell estimated from like compounds, by learned potentials and a fit to DFT's volumes"}, "ground_state": {"method": "r²SCAN", "program": "dft", "energy_above_hull_meV_per_atom": 0, "magnetic_order": "antiferromagnetic"}, "notes_on_the_results": {"notes": ["The conductivity isn't settled, since in 2 of the first 2 pairs of displaced supercells the electrons settled with other magnetic moments than the crystal's at rest. The supercells have other k-points and another smearing than the ground state, which can change a metal's moments too.", "The remaining notes are on the crystal's structure and ground state.", "In its magnetic order, a distortion shifts atoms by up to 0.07 Å, which is averaged out in the structure that is given.", "Spin–orbit coupling takes the ground state's density of states at the Fermi level from 0.27 to 0.34 per eV per atom."]}, "run_times": {"this_calculation": ["Drawing of randomly displaced supercells: 2 s on 4 vCPUs (AMD EPYC).", "r²SCAN single point, 3 runs (spin-polarised): from 68 min to 94 min (both of those: 180 atoms, 12 k-points) on 32 vCPUs (Intel Xeon), summing to 4.1 h.", "r²SCAN single point (108 atoms, 18 k-points, spin-polarised): 63 min on 16 vCPUs (Intel Xeon).", "r²SCAN single point, with its SCF unconverged (180 atoms, 12 k-points, spin-polarised): 2.2 h on 32 vCPUs (Intel Xeon).", "r²SCAN single point, with its SCF unconverged (108 atoms, 18 k-points, spin-polarised): 1.7 h on 16 vCPUs (Intel Xeon).", "r²SCAN single point, out of memory (180 atoms, 12 k-points, spin-polarised): 2 s on 32 vCPUs (Intel Xeon).", "Together these used 245 vCPU-hours."]}}